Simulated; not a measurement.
{"property": "ideal tensile strength", "host": "Al3Sc", "host_structure": "L1₂", "load": "tension along [1 1 0]", "series": ["Ideal strengths of L1₂ Al3Sc", "The ideal strength of L1₂ crystals in tension along [1 1 0]"], "definition": "The crystal is stretched along [1 1 0], which is z, with its atoms and the other five stresses relaxed. The x axis is along [0 0 1]. The ideal strength is the first peak of the true stress against the engineering strain, along a path that keeps the cell's periodicity and the symmetry that the load leaves. It is an upper bound for a crystal with no defects, and real ones usually fail far below it.", "method": "r²SCAN, PBEsol and RPBE each relaxed the crystal and followed its own path, in VASP 6.6.1 (a patched build), in a cell of 4 atoms with 2,662 k-points and Methfessel–Paxton smearing of 0.2 eV. All values are from plane waves to 600 eV and the PAW datasets Al and Sc_sv_GW. Stresses were corrected for the basis's Pulay stress. An optimiser of ours relaxed whatever the load's symmetry leaves free, until what was left should change the stress by about 1% or 0.02 GPa, though a point, even the peak, can be some 6% high where the crystal is about to give way. The highest point was then nudged, within that symmetry, and relaxed again more tightly. A fall of under 2% or 0.12 GPa isn't counted as a peak. The peak is the highest calculated point, so its strain can be off by half a step, and its stress can be about 2% low. The runs had no spin, and at the highest stress a start from parallel moments found no lower state. r²SCAN's path was tested near its highest stress, and further back if it was unstable there. The test took the phonons by finite displacements (Phonopy), at the 8 wavevectors of a supercell of 32 atoms with 128 k-points, and long waves in every direction from the elastic constants under that stress. It misses instabilities at other wavevectors, and any that has healed by that strain. Wavevectors are in the conventional cell's reciprocal vectors. There is no spin–orbit coupling, zero-point motion or temperature.", "known_errors": "On the cases calculated so far, the main method missed its check against published measurements, most of them taken from abstracts or at second hand: the limit in tension should be at least the strength of the best whiskers, nanowires and sheets, and was 2.4 times that at the median of 31 axes. But it was over 10% below in 5, mostly fcc metals along [1 1 0], whose measurements are themselves doubtful. Over all, the order was right in 84% of the pairs whose measurements differ by over 30%. In a sample of cases, a finer k-mesh with less smearing moved most peaks by under 1%, but several metals' by up to 7%. Where a curve pauses, the mesh can also decide whether that pause counts as the first peak, and so change the value severalfold. Single points in a second code, our DFT code, on the same structures gave most peak stresses within 2%, and all over 1 GPa within 6%. A metal's first slope is less certain than its peak. ", "peak_stress_GPa": {"r2SCAN": 11.2, "PBEsol": 10.3, "RPBE": 9.07}, "agreement": "The methods span 2.13 GPa, or 21% of their mean size.", "strain_at_the_peak_percent": {"r2SCAN": 17.5, "PBEsol": 17.5, "RPBE": 17.5}, "how_the_path_ends": {"r2SCAN, PBEsol and RPBE": "The stress passes through a smooth peak."}, "earlier_instability": "In r²SCAN no tested phonon or long wave is clearly unstable at a strain of 15.0%, where the stress is 97% of its highest.", "peak_stress_over_modulus_under_this_load_r2SCAN": 0.056, "unstrained_crystal": {"space_group": "Pm-3m (221)", "conventional_cell_to_which_the_indices_refer": {"r2SCAN": {"a_ang": 4.083}, "PBEsol": {"a_ang": 4.073}, "RPBE": {"a_ang": 4.136}}, "modulus_under_this_load_from_the_elastic_constants_r2SCAN_GPa": 198, "the_same_from_a_parabola_through_the_path's_first_three_points_r2SCAN_GPa": 199, "structure_r2SCAN": {"cell_ang": [[0.0, 2.887, 2.887], [0.0, -2.887, 2.887], [4.083, 0.0, 0.0]], "atoms_ang": ["Al 2.041 -1.443 1.443", "Al 2.041 1.443 1.443", "Al 0.000 0.000 2.887", "Sc 0.000 0.000 0.000"]}}, "path_r2SCAN": {"columns": ["strain_percent", "stress_GPa", "energy_meV_per_atom", "volume_change_percent", "strain_along_x_percent", "strain_along_y_percent", "the_Al–Sc_bond_that_stretches_most_ang"], "rows": ["0.0 | 0.0 | 0.0 | 0.0 | 0.0 | 0.0 | 2.887", "1.0 | 1.89 | 1.0 | 0.7 | -0.2 | -0.1 | 2.916", "2.5 | 4.36 | 6.0 | 1.7 | -0.4 | -0.4 | 2.959", "5.0 | 7.37 | 21.7 | 3.2 | -0.9 | -0.8 | 3.031", "7.5 | 9.01 | 43.3 | 4.5 | -1.6 | -1.2 | 3.104", "10.0 | 9.51 | 67.1 | 5.5 | -2.6 | -1.5 | 3.176", "12.5 | 10.3 | 92.1 | 6.7 | -3.5 | -1.7 | 3.248", "15.0 | 10.8 | 118.5 | 7.8 | -4.4 | -2.0 | 3.32", "17.5 | 11.2 | 145.8 | 8.7 | -5.4 | -2.2 | 3.392", "20.0 | 11.0 | 172.9 | 9.4 | -6.6 | -2.4 | 3.464", "22.5 | 6.34 | 193.5 | 6.9 | -11.7 | -1.2 | 3.537"]}, "tests_of_stability_r2SCAN": {"columns": ["strain_percent", "lowest_phonon", "stiffness_of_the_softest_long_wave_GPa"], "rows": ["15.0 | 0.88 THz at q = (0.5, 0.5, 0.5) | 9.7"]}, "path_PBEsol_strain_percent_and_stress_GPa": "0.0 -0.02; 1.0 1.77; 2.5 4.1; 5.0 6.91; 7.5 8.48; 10.0 8.94; 12.5 9.56; 15.0 10.1; 17.5 10.3; 18.8 10.3; 20.0 9.71", "path_RPBE_strain_percent_and_stress_GPa": "0.0 0.0; 1.0 1.58; 2.5 3.63; 5.0 6.06; 7.5 7.17; 10.0 7.58; 12.5 8.27; 15.0 8.76; 17.5 9.07; 20.0 8.97; 22.5 5.39", "at_the_highest_stress_r2SCAN": {"space_group": "Cmmm (65)", "stresses_xx_yy_zz_yz_xz_xy_GPa_tension_positive": [0.0, 0.0, 11.2, 0.0, 0.0, 0.0], "bonds_in_the_cell_with_their_lengths_unstrained_and_here_ang": ["2 Al–Al: 2.89 to 3.39", "2 Al–Sc: 2.89 to 3.39", "8 Al–Al: 2.89 to 2.93", "8 Al–Sc: 2.89 to 2.93", "2 Al–Al: 2.89 to 2.82", "2 Al–Sc: 2.89 to 2.82"], "structure": {"cell_ang": [[0.0, 2.823, 3.392], [0.0, -2.823, 3.392], [3.863, 0.0, 0.0]], "atoms_ang": ["Al 1.931 -1.412 1.696", "Al 1.931 1.412 1.696", "Al 0.000 0.000 3.392", "Sc 0.000 0.000 0.000"]}}, "run_times": ["r²SCAN relaxation of the crystal, in VASP (4 atoms): 341 s on 16 vCPUs (AMD EPYC).", "r²SCAN relaxations along the path, in VASP, 2 runs (4 atoms): 529 to 1,316 s each on 16 vCPUs (AMD EPYC).", "r²SCAN single point at the peak, and a trial of moments, in VASP (4 atoms): 333 s on 16 vCPUs (AMD EPYC).", "r²SCAN phonons and stiffness of the unstrained crystal, in VASP (32 atoms): 1,133 s on 32 vCPUs (AMD EPYC).", "r²SCAN phonons and stiffness of the strained crystal, in VASP (32 atoms): 4,020 s on 32 vCPUs (AMD EPYC).", "PBEsol relaxation of the crystal, in VASP (4 atoms): 27 s on 16 vCPUs (AMD EPYC).", "PBEsol relaxations along the path, in VASP (4 atoms): 461 s on 16 vCPUs (Intel Xeon).", "RPBE relaxation of the crystal, in VASP (4 atoms): 42 s on 16 vCPUs (Intel Xeon).", "RPBE relaxations along the path, in VASP (4 atoms): 597 s on 16 vCPUs (AMD EPYC)."]}